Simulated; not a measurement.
{"title": "Ordered monolayers of R–COOH (R = pentafluorophenyl) on bare rutile TiO₂(110)", "method": "Plane-wave PAW DFT in VASP 6.6.1, at 0 K with no vibrations. rev-vdW-DF2 relaxed the structures, and r²SCAN+rVV10, optB88-vdW and BEEF-vdW are single points on those. The three vdW-DFs use VASP's recommended PAW datasets at 500 eV, and r²SCAN+rVV10 harder ones at 600 eV. The single points have real-space projectors, a dipole correction and on a metal a finer mesh of k-points than the relaxations. Smearing is Gaussian, of 0.15 eV on a metal and otherwise 0.03, and energies are extrapolated to none. At each density, rigid molecules with extended chains were packed from random starts, the learned potential PET-MAD-S with D3 relaxed and varied the best of those, and DFT relaxed the lowest few. The free molecule is the lowest of up to four conformers, with its chain extended. A second search on the potential began from the lowest arrangements of the heads and their protons that it had found with ethyl tails.", "known_errors": "This kind of calculation missed our marks against measured monolayers, each of which was compared at its measured density, or else at the one with the lowest energy per molecule. For 33 layers the change of work function was off by 0.5 to 0.6 eV (69 to 87%, by the functional), mostly too negative, which is about as poor as guessing one value. Only 8 of those were measured from a clean face, and there rev-vdW-DF2 was off by 0.4 eV (56%). The tilts of 22 were off by 23° (109%), mostly too large. The thicknesses of 13 were off by 18%, and the densities of 18 by 19%, both mostly too small. The energies are unchecked. A second, harder search of 55 random layers found a packing over 0.1 eV lower for 3 of them, by up to 0.3 eV (16%). It moved their changes of work function, which depend strongly on the packing, by about 0.14 eV (12%) on average, and by up to 1.6 eV. Finer k-points moved 16 layers' energies by at most 0.02 eV (0.3% on average). The layer is a perfect crystal with at most three molecules in its cell, on a flat face. So small a cell can space the heads unevenly, which overstates a layer's crowding. A real layer has disordered chains, domains and pinholes, and may rebuild the face, as thiolates do on Cu, Ag and Au by binding adatoms. The search started from the stated form of the head, with acidic protons free to move, so another form may be lower. No barrier to forming the layer, or to its falling apart, was calculated. The energies leave out the entropy that a gas loses on binding, and any solvent, so they don't by themselves say which density forms. ", "face": {"name": "bare rutile TiO₂(110)", "made": "The slab was cut from the bulk crystal, with 3 trilayers, of which the lowest is held. Its back has split water, which stands in for the crystal below. It keeps the lattice constants of r²SCAN+rVV10, and was relaxed again in each layer's own cell.", "caveat": "Binding on this face swings with the number of layers. On the bare slab, split water is bound about 0.1 eV (8%) more strongly than the mean for six and seven layers, and NH₃ within 2% of it. The slab's highest filled level lies in its lower half, about 0.3 eV inside the upper half's gap."}, "molecule": {"formula": "C₇HF₅O₂", "smiles": "OC(=O)c1c(F)c(F)c(F)c(F)c1F", "R": "pentafluorophenyl"}, "equation": "R–COOH → RCOO* + H*", "notation": "* marks what is on the face, and a negative energy is downhill from the clean face and the gas. The H* is on one of the face's anions. A tilt is from the face's normal, and the thickness runs from the clean face's highest atom to each molecule's highest, both other than H, and is averaged over the cell's molecules. The change of work function is that of the vacuum level over the face, against that under the slab. It leaves out band bending.", "layers": [{"molecules_per_nm²": 3.49, "area_per_molecule_Å²": 28.7, "molecules_in_the_cell": 2, "k_points": "2×3", "energy_of_the_equation_per_molecule_eV": {"rev-vdW-DF2": -2.0, "r²SCAN+rVV10": -2.26, "optB88-vdW": -2.29, "BEEF-vdW": -1.56}, "energy_per_area_in_rev-vdW-DF2_eV_per_nm²": -7.0, "change_of_work_function_eV": {"rev-vdW-DF2": 0.07, "r²SCAN+rVV10": 0.05, "optB88-vdW": 0.09, "BEEF-vdW": 0.21}, "tilt_of_each_tail_degrees": [12, 27], "thickness_Å": 6.8, "each_molecule's_bonds_to_the_face_Å": ["O–Ti 2.06, O–Ti 2.08", "O–Ti 2.09"], "packings_relaxed_with_the_potential": 441, "DFT's_other_packings_above_it_eV_per_molecule": [0.01, 0.21]}, {"molecules_per_nm²": 2.61, "area_per_molecule_Å²": 38.3, "molecules_in_the_cell": 1, "k_points": "3×3", "energy_of_the_equation_per_molecule_eV": {"rev-vdW-DF2": -2.06, "r²SCAN+rVV10": -2.35, "optB88-vdW": -2.31, "BEEF-vdW": -1.63}, "energy_per_area_in_rev-vdW-DF2_eV_per_nm²": -5.4, "change_of_work_function_eV": {"rev-vdW-DF2": -0.64, "r²SCAN+rVV10": -0.7, "optB88-vdW": -0.63, "BEEF-vdW": -0.52}, "tilt_of_each_tail_degrees": [7], "thickness_Å": 6.9, "each_molecule's_bonds_to_the_face_Å": ["O–Ti 2.08, O–Ti 2.10"], "packings_relaxed_with_the_potential": 194, "DFT's_other_packings_above_it_eV_per_molecule": [0.01, 0.01]}, {"molecules_per_nm²": 2.09, "area_per_molecule_Å²": 47.8, "molecules_in_the_cell": 2, "k_points": "2×2", "energy_of_the_equation_per_molecule_eV": {"rev-vdW-DF2": -2.11, "r²SCAN+rVV10": -2.43, "optB88-vdW": -2.36, "BEEF-vdW": -1.64}, "energy_per_area_in_rev-vdW-DF2_eV_per_nm²": -4.4, "change_of_work_function_eV": {"rev-vdW-DF2": -0.57, "r²SCAN+rVV10": -0.6, "optB88-vdW": -0.55, "BEEF-vdW": -0.47}, "tilt_of_each_tail_degrees": [41, 16], "thickness_Å": 6.2, "each_molecule's_bonds_to_the_face_Å": ["O–Ti 2.07, O–Ti 2.07", "O–Ti 2.04, O–Ti 2.11"], "packings_relaxed_with_the_potential": 465, "DFT's_other_packings_above_it_eV_per_molecule": [0.03, 0.07]}], "between_the_densities": {"molecules_per_nm²_with_the_lowest_energy_per_molecule": {"rev-vdW-DF2": 2.09, "r²SCAN+rVV10": 2.09, "optB88-vdW": 2.09, "BEEF-vdW": 2.09}, "one_density_is_within_0.05_eV_of_the_lowest_in_every_method": true, "energy_of_each_added_molecule_eV": {"from 2.09 to 2.61 per nm²": {"rev-vdW-DF2": -1.9, "r²SCAN+rVV10": -2.0, "optB88-vdW": -2.1, "BEEF-vdW": -1.6}, "from 2.61 to 3.49 per nm²": {"rev-vdW-DF2": -1.8, "r²SCAN+rVV10": -2.0, "optB88-vdW": -2.2, "BEEF-vdW": -1.3}}, "note": "An added molecule's energy is a small difference between two layers, which magnifies their errors several times."}, "structure_of_one_layer": {"molecules_per_nm²": 3.49, "cell_Å": [[-8.591, 1.743, 0.0], [1.449, -6.973, 0.0], [0.0, 0.0, 36.0]], "atoms_Å": ["O -8.49 1.58 1.39 held", "H -6.45 -4.73 1.00 held", "O -4.30 0.87 2.00 held", "H -3.32 -5.46 1.43 held", "Ti -4.76 -3.49 3.27 held", "Ti -1.66 -5.23 3.27 held", "O -1.94 0.15 3.27 held", "O -2.82 -3.64 3.27 held", "O -4.30 0.87 4.54 held", "O -8.58 1.74 5.32", "Ti -4.29 0.87 6.60", "Ti -3.55 -2.62 6.55", "O -2.39 -4.21 6.54", "O -0.89 -6.25 6.57", "O -8.57 1.73 7.89", "O -4.31 0.89 8.53", "Ti -8.60 1.78 9.81", "Ti -1.73 -5.24 9.91", "O -1.96 0.15 9.84", "O -2.80 -3.63 9.81", "O -4.29 0.88 11.08", "O -4.66 -3.65 1.39 held", "H -4.07 -2.98 1.00 held", "O -0.47 -4.36 2.00 held", "H -0.94 -3.72 1.43 held", "Ti -2.38 -1.74 3.27 held", "Ti 0.72 -3.49 3.27 held", "O -6.70 -3.33 3.27 held", "O -0.44 -1.90 3.27 held", "O -0.47 -4.36 4.54 held", "O -4.75 -3.49 5.31", "Ti -0.46 -4.36 6.61", "Ti -1.17 -0.88 6.54", "O -0.01 -2.46 6.53", "O -7.11 -2.77 6.56", "O -4.74 -3.50 7.87", "O -0.46 -4.31 8.54", "Ti -4.76 -3.48 9.80", "Ti -7.86 -1.70 9.77", "O -6.68 -3.30 9.85", "O -0.45 -1.87 9.97", "O -0.41 -4.41 11.15", "O -2.28 -1.90 1.39 held", "H -1.69 -1.24 1.00 held", "O -6.68 -0.87 2.00 held", "H -7.15 -0.23 1.43 held", "Ti 0.00 0.00 3.27 held", "Ti -5.49 0.00 3.27 held", "O -4.32 -1.59 3.27 held", "O -5.20 -5.38 3.27 held", "O -6.68 -0.87 4.54 held", "O -2.37 -1.74 5.31", "Ti -6.67 -0.86 6.58", "Ti -5.94 -4.34 6.54", "O -6.23 1.02 6.54", "O -4.73 -1.03 6.56", "O -2.36 -1.75 7.87", "O -6.70 -0.85 8.53", "Ti -2.38 -1.72 9.80", "Ti -5.44 0.02 9.94", "O -4.34 -1.57 9.77", "O -5.23 -5.35 9.95", "O -6.69 -0.85 11.11", "O -4.52 -3.24 11.85", "C -3.63 -2.53 12.42", "O -2.68 -1.91 11.84", "C -3.71 -2.36 13.90", "C -4.91 -2.01 14.53", "F -6.05 -1.92 13.82", "C -4.97 -1.70 15.88", "F -6.13 -1.33 16.46", "C -3.81 -1.79 16.66", "F -3.85 -1.51 17.97", "C -2.60 -2.17 16.07", "F -1.49 -2.27 16.82", "C -2.56 -2.44 14.70", "F -1.38 -2.80 14.17", "O -0.20 0.29 11.88", "C 0.25 -0.28 12.94", "O 1.00 -1.28 13.00", "C -0.19 0.31 14.25", "C -1.49 0.77 14.47", "F -2.42 0.72 13.48", "C -1.92 1.26 15.70", "F -3.20 1.65 15.88", "C -1.02 1.32 16.76", "F -1.41 1.80 17.95", "C 0.29 0.87 16.58", "F 1.18 0.96 17.60", "C 0.69 0.37 15.34", "F 1.98 -0.01 15.22", "H -7.11 -0.27 11.92", "H 0.07 -5.05 11.73"]}, "run_times": ["rev-vdW-DF2 relaxation of a molecule in VASP, with the learned potential PET-MAD-S choosing the steps, 2 runs (15 atoms): 304 to 451 s each on 32 vCPUs (AMD EPYC).", "single points of a molecule in VASP, in rev-vdW-DF2, optB88-vdW, BEEF-vdW (15 atoms): 378 s on 32 vCPUs (AMD EPYC).", "single points of a molecule in VASP, in r²SCAN+rVV10 (15 atoms): 400 s on 32 vCPUs (AMD EPYC).", "search over packings with the learned potential PET-MAD-S and D3, 12 runs (85 to 135 atoms): 647 to 1,411 s each on 32 vCPUs (AMD EPYC, Intel Xeon).", "rev-vdW-DF2 relaxation in VASP, with the learned potential PET-MAD-S choosing the steps, 16 runs (57 to 135 atoms): 441 to 3,567 s each on 32 vCPUs (AMD EPYC, Intel Xeon).", "single points in VASP, in rev-vdW-DF2, optB88-vdW, BEEF-vdW, 5 runs (57 to 135 atoms): 406 to 1,103 s each on 32 vCPUs (AMD EPYC, Intel Xeon).", "single points in VASP, in r²SCAN+rVV10, 6 runs (42 to 135 atoms): 655 to 3,071 s each on 32 vCPUs (AMD EPYC, Intel Xeon).", "single points in VASP, in rev-vdW-DF2, with spin, 3 runs (57 to 135 atoms): 489 to 1,107 s each on 32 vCPUs (AMD EPYC, Intel Xeon).", "search over packings with the learned potential PET-MAD-S and D3, 6 runs (53 to 57 atoms): 231 to 356 s each on 16 vCPUs (AMD EPYC, Intel Xeon).", "rev-vdW-DF2 relaxation in VASP, with the learned potential PET-MAD-S choosing the steps, 3 runs (42 atoms): 672 to 1,572 s each on 16 vCPUs (AMD EPYC, Intel Xeon).", "single points in VASP, in rev-vdW-DF2, optB88-vdW, BEEF-vdW (42 atoms): 516 s on 16 vCPUs (AMD EPYC)."]}